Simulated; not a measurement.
{"property": "segregation of a dopant, solute or vacancy to a planar fault", "host": "TiSi2", "host_structure": "C54", "fault": "stacking fault on (0 0 1), with a shift of 1/4[1 1 0]", "guest": "Co on a site of Ti", "series": ["Guests on sites of Ti at the stacking fault on (0 0 1), with a shift of 1/4[1 1 0] in C54 TiSi2"], "definition": "A segregation energy is that of the cell with the guest at a site, less that with it at the reference, 11.8 Å from the fault's middle. A negative one means that the fault binds the guest.", "method": "r²SCAN, with plane waves and PAW, in a fixed periodic cell of 108 sites, in which the faults lie 26 Å apart and the guest 8.2 Å from its images. The learned potential PET-MAD, which knows no charge, relaxed 15 starts, with the guest or its neighbours pushed off each site. r²SCAN relaxed every atom, from each ideal site, keeping each start's symmetry. The plane waves faded out smoothly about a cutoff of 510 eV, with Gaussian smearing of 0.2 eV, and energies are taken to zero width. It was relaxed on 3×3×1 k-points, and its energy is on 9×9×2. The DFT code's search for lower electronic states ran on each final structure, on the coarser mesh, and included magnetic ones. PBEsol and RPBE repeated the main sites as single points on r²SCAN's structures, at 390 and 390 eV. The structures were scaled by 0.996 for PBEsol and 1.011 for RPBE, which brings the pure host to that functional's own volume. There is no spin–orbit coupling, and no vibration or temperature. Neighbours are listed out to 3.07 Å, or to 1.22 times the nearest one's distance if that is more.", "known_errors": "These segregation energies haven't been checked against measurements. Wider or longer cells, or denser k-meshes, moved the energies of ten substitutional solutes in nonmagnetic elemental metals by 0.005 eV (5%) on average, and at most by 0.02. Larger cells weren't tried in compounds. A search with three times the starts and no symmetry changed one of 13 cases drawn at random, none of them an interstitial, by over 0.01 eV. That was Ni in TiN, by 0.06, which can leave its site in several directions. A metal's expansion is an estimate, corrected by the finer mesh's stress and a guessed stiffness, and can differ by 0.05 Å from its relaxed structure's.", "segregation_energy_on_the_site_nearest_the_fault's_middle_eV": {"r2SCAN": -0.11, "PBEsol": -0.12, "RPBE": -0.102}, "agreement": "The methods agree on the sign. They span 0.018, or 16% of their mean size.", "lowest_site_near_the_fault": {"height_ang": 5.37, "segregation_energy_eV": {"r2SCAN": -0.147, "PBEsol": -0.147, "RPBE": -0.136}}, "sites": [{"height_ang": 1.09, "segregation_energy_eV": {"r2SCAN": -0.11, "PBEsol": -0.12, "RPBE": -0.102}, "r2SCAN": {"without_the_guest": {"neighbours_ang": "2 Si at 2.551, 2 Si at 2.574, 2 Si at 2.710, 2 Si at 2.740, 2 Si at 2.804", "bader_charge_e": 1.25}, "neighbours_ang": "2 Si at 2.478, 2 Si at 2.487, 1 Si at 2.723, 1 Si at 2.737, 2 Si at 2.766, 1 Si at 2.840, 1 Si at 2.858", "move_off_the_site_ang": 0.02, "bader_charge_e": -0.15, "moment_muB": 0.32, "segregation_on_the_coarser_mesh_eV": -0.157}}, {"height_ang": 3.2, "segregation_energy_eV": {"r2SCAN": -0.045, "PBEsol": -0.05, "RPBE": -0.043}, "r2SCAN": {"without_the_guest": {"neighbours_ang": "2 Si at 2.562, 2 Si at 2.569, 2 Si at 2.720, 2 Si at 2.759, 2 Si at 2.775", "bader_charge_e": 1.25}, "neighbours_ang": "2 Si at 2.463, 2 Si at 2.503, 2 Si at 2.736, 1 Si at 2.787, 2 Si at 2.797, 1 Si at 2.801", "move_off_the_site_ang": 0.02, "bader_charge_e": -0.15, "moment_muB": 0.39, "segregation_on_the_coarser_mesh_eV": -0.072}}, {"height_ang": 5.37, "segregation_energy_eV": {"r2SCAN": -0.147, "PBEsol": -0.147, "RPBE": -0.136}, "r2SCAN": {"without_the_guest": {"neighbours_ang": "2 Si at 2.537, 2 Si at 2.558, 2 Si at 2.727, 2 Si at 2.740, 2 Si at 2.786", "bader_charge_e": 1.25}, "neighbours_ang": "2 Si at 2.462, 2 Si at 2.482, 2 Si at 2.748, 2 Si at 2.760, 2 Si at 2.812", "move_off_the_site_ang": 0.01, "bader_charge_e": -0.16, "moment_muB": 0.29, "segregation_on_the_coarser_mesh_eV": -0.175}}, {"height_ang": 9.62, "segregation_energy_eV": {"r2SCAN": -0.011}, "r2SCAN": {"without_the_guest": {"neighbours_ang": "4 Si at 2.545, 4 Si at 2.739, 2 Si at 2.775", "bader_charge_e": 1.25}, "neighbours_ang": "2 Si at 2.465, 2 Si at 2.474, 4 Si at 2.759, 2 Si at 2.795", "move_off_the_site_ang": 0.01, "bader_charge_e": -0.14, "moment_muB": 0.45, "segregation_on_the_coarser_mesh_eV": -0.005}}, {"height_ang": 11.75, "role": "the reference", "stands_at_eV": 0.0, "r2SCAN": {"without_the_guest": {"neighbours_ang": "4 Si at 2.546, 4 Si at 2.738, 2 Si at 2.777", "bader_charge_e": 1.25}, "neighbours_ang": "2 Si at 2.468, 2 Si at 2.474, 3 Si at 2.757, 1 Si at 2.761, 2 Si at 2.796", "move_off_the_site_ang": 0.01, "bader_charge_e": -0.14, "moment_muB": 0.47}}], "relaxation_volume_at_the_reference_from_the_cell's_pressure_r2SCAN_ang3": -7.3, "clean_fault_r2SCAN": {"energy_mJ_per_m2": 186, "expansion_along_the_normal_ang": 0.08, "volume_for_each_site_ang3": 14.01}, "perfect_crystal_r2SCAN": {"space_group": "Fddd (70)", "unstrained_cell_to_which_the_indices_refer": {"a_ang": 8.228, "b_ang": 4.778, "c_ang": 8.523, "alpha": 90.0, "beta": 90.0, "gamma": 90.0}, "bulk_modulus_at_fixed_shape_and_sites_GPa": 151}, "structures_r2SCAN": {"about": "The atoms are those nearest the guest, in Å from it, with z along the fault's normal.", "cell_ang": [[7.115, 4.132, 0.0], [-7.157, 4.132, 0.0], [-1.179, -2.066, 25.653]], "at_a_height_of_1.09_ang": ["Co 0.000 0.000 0.000", "Si -1.206 0.645 2.066", "Si 1.209 -0.654 2.062", "Si 1.136 0.721 -2.090", "Si -1.125 -0.740 -2.090", "Si -2.360 1.357 -0.032", "Si 2.368 -1.371 -0.034", "Si 2.407 1.361 0.007", "Si -2.403 -1.373 0.004", "Si -0.033 2.840 -0.008", "Si 0.037 -2.857 -0.006", "Ti 1.195 2.068 2.132", "Ti -1.191 -2.082 2.131", "Ti -1.190 2.073 -2.183", "Ti 1.204 -2.096 -2.181", "Si -3.501 -0.677 2.135", "Si 1.194 3.350 -2.153", "Si 3.505 0.668 2.135", "Si 1.174 -3.437 2.132", "Si -3.584 0.699 -2.162", "Si 3.598 -0.720 -2.162", "Si 1.142 0.662 4.266", "Si -1.135 -0.675 4.266", "Si 0.051 1.375 -4.297", "Si -0.035 -1.397 -4.296", "Ti 3.580 -2.073 2.085", "Ti 3.564 2.054 -2.151"], "at_the_reference": ["Co 0.000 0.000 0.000", "Si -0.036 -1.362 2.056", "Si 0.035 1.365 2.056", "Si 1.204 -0.643 -2.062", "Si -1.204 0.648 -2.062", "Si 0.033 -2.756 -0.027", "Si 2.379 -1.393 0.024", "Si -2.380 1.396 0.025", "Si -0.034 2.761 -0.028", "Si -2.418 -1.401 -0.002", "Si 2.419 1.406 -0.001", "Ti -1.195 -2.068 -2.135", "Ti -2.393 -0.011 2.134", "Ti 2.394 0.014 2.134", "Ti 1.197 2.076 -2.134", "Si -2.308 -2.717 2.122", "Si 3.503 0.662 -2.130", "Si -3.504 -0.657 -2.129", "Si 2.406 -2.745 2.130", "Si -1.193 3.452 -2.138", "Si 1.149 0.668 4.247", "Si -1.150 -0.669 4.249", "Si -1.148 -0.662 -4.251", "Si 1.145 0.672 -4.251", "Ti 0.021 -4.131 2.089", "Ti -3.577 2.071 -2.089"]}, "run_times": ["r²SCAN relaxation of the perfect crystal, in the DFT code (6 atoms): 77 s on 8 vCPUs (AMD EPYC).", "a search of a boundary's structures on the learned potential PET-MAD (36 atoms): 45 s on 16 vCPUs (AMD EPYC).", "r²SCAN relaxation of a fault, with single points of it and of the perfect crystal, in the DFT code (36 atoms): 435 s on 16 vCPUs (AMD EPYC).", "a search of a guest's sites and forms on the learned potential PET-MAD (108 atoms): 49 s on 16 vCPUs (AMD EPYC).", "r²SCAN runs of the wide cell without a guest, in the DFT code, 2 runs (108 atoms): 167 to 273 s each on 16 vCPUs (AMD EPYC).", "r²SCAN relaxation and single point of a guest at one site, in the DFT code, 5 runs (108 atoms): 1,408 to 7,323 s each on 32 vCPUs (AMD EPYC 9755, Intel Xeon).", "PBEsol search for the perfect crystal's volume, in the DFT code (6 atoms): 32 s on 8 vCPUs (AMD EPYC).", "PBEsol single points on r²SCAN's structures, in the DFT code, 4 runs (108 atoms): 419 to 1,041 s each on 16 vCPUs (AMD EPYC, Intel Xeon, Intel Xeon 6975P-C).", "RPBE search for the perfect crystal's volume, in the DFT code (6 atoms): 28 s on 8 vCPUs (AMD EPYC).", "RPBE single points on r²SCAN's structures, in the DFT code, 4 runs (108 atoms): 419 to 581 s each on 32 vCPUs (AMD EPYC 9755, Intel Xeon)."]}